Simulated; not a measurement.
{"title": "Diffusion of V through CsCl-type RuSi, as an interstitial", "series": ["Guests in CsCl-type RuSi, between the sites", "V in silicides, between the sites"], "method": "Plane-wave PAW DFT in our DFT code, in a neutral periodic cell of the ideal crystal, of fixed size, at 0 K, with no zero-point energy or spin–orbit coupling. The learned potential PET-OMat-S 1.0 proposed starting structures, and gives none of the values. r²SCAN relaxed them with quicker settings: a 2×2×2 k-mesh, a smearing of 0.2 eV, coarser grids, larger cores for a host's late metals, and plane waves that fade out around 390 eV. r²SCAN's energies are single points at those structures, on a 6×6×6 mesh (interpolated from a coarser one) with that cutoff at 450 eV and a search for lower electronic and magnetic states, and are extrapolated from a smearing of 0.1 eV to none. PBEsol, RPBE and optB86b-vdW gave single points on the coarse mesh, with spin only where r²SCAN has moments and with those structures stretched to each one's own lattice, and take r²SCAN's correction for the mesh.", "search": "The potential found 18 forms and tried 77 paths between them. r²SCAN then made 31 relaxations, screened the saddles that could matter by single points, and made 28 climbing-image elastic bands, from bent starts. No saddle's vibrations were calculated. The search lets the guest push out a host atom that stays near, but adds no other defect to the ideal crystal. This is diffusion through the perfect lattice, while in a real film grain boundaries are often much faster.", "definitions": "The migration barrier is the highest saddle of the lowest path found on which the guest can travel without end, over the defect's lowest form. The highest saddle over the guest's own element is the solution energy plus the barrier. The guest comes from body-centred cubic V. A relaxation volume is by how much the defect would swell a free crystal, and directions are on the conventional cell's three axes.", "known_errors": "Interstitials' barriers in compounds haven't been checked against measurements. In tests, a final mesh 1.6 times as dense moved 9 barriers by 0.01 eV on average (0.4% of their size, and 0.03 eV at most), and 21 vacancies' formation energies by 0.03 eV on average (1.4% of their size, and 0.13 eV at most). Cells of twice the size moved 14 barriers by 0.09 eV on average (3.0% of their size, and 0.39 eV at most), and 12 vacancies' formation energies by 0.07 eV on average (2.3% of their size, and 0.29 eV at most). VASP in our DFT code's place moved 7 barriers by 0.01 eV on average (0.3% of their size, and 0.02 eV at most), and 4 vacancies' formation energies by 0.01 eV on average (0.3% of their size, and 0.02 eV at most). The search can miss a lower path or form. Of 53 routes that a test searched again, twice as hard and with other potentials, 4 ended with a saddle or a resting form over 0.1 eV lower, and 2 with one that much higher, by up to 23% of the barrier. ", "doubts": ["Some of these results are doubtful; see the notes after them."], "host": {"name": "CsCl-type RuSi", "structure": "CsCl type", "space_group": "Pm-3m (221)", "r²SCAN lattice constants, Å": [2.914, 2.914, 2.914], "r²SCAN bulk modulus, GPa": 279, "supercell": "108 sites, at least 12.36 Å from their images", "formation energy, eV per atom": {"r²SCAN": -0.65, "PBEsol": -0.71, "RPBE": -0.6, "optB86b-vdW": -0.59}, "r²SCAN mean Bader charges, e": {"Ru": -0.78, "Si": 0.78}, "r²SCAN chemical potentials, in eV from the pure elements'": {"Si-rich": {"Ru": -1.3, "Si": 0.0}}}, "values": {"migration barrier, eV": {"r²SCAN": 0.72, "PBEsol": 0.19, "RPBE": 0.37, "optB86b-vdW": 0.24}, "solution energy, eV": {"r²SCAN": 6.52, "PBEsol": 6.89, "RPBE": 6.16, "optB86b-vdW": 6.34}, "highest saddle over the guest's own element, eV": {"r²SCAN": 7.25, "PBEsol": 7.08, "RPBE": 6.53, "optB86b-vdW": 6.58}, "directions": "That barrier is for travel in all three dimensions.", "with the guest never resting on a host atom's site": {"lowest such form over the lowest of all, eV": {"r²SCAN": 0.41, "PBEsol": 0.03, "RPBE": 0.16, "optB86b-vdW": 0.08}, "migration barrier from that form, eV": {"r²SCAN": 0.32, "PBEsol": 0.16, "RPBE": 0.21, "optB86b-vdW": 0.16}}, "agreement": "r²SCAN, PBEsol, RPBE and optB86b-vdW put the migration barrier from 0.19 to 0.72 eV, a spread of 74% of r²SCAN's value."}, "rates": {"about": "Each is log₁₀ of a rate in s⁻¹, as ν exp(−E/kT) with that functional's energy. ν is 3.3 THz, the frequency in a sine-shaped well of the limiting hop's r²SCAN height, length and mass. That leaves out the entropy and the number of equivalent hops, which can add two or more decades, and an error of 0.1 eV is 0.75 decades at 400 °C. Where the barrier is under a few kT, this law doesn't hold.", "one interstitial's passages over the highest saddle": {"100 °C": {"r²SCAN": 2.7, "PBEsol": 10.0, "RPBE": 7.5, "optB86b-vdW": 9.3}, "400 °C": {"r²SCAN": 7.1, "PBEsol": 11.1, "RPBE": 9.7, "optB86b-vdW": 10.7}, "800 °C": {"r²SCAN": 9.1, "PBEsol": 11.6, "RPBE": 10.8, "optB86b-vdW": 11.4}}}, "the lowest form, in r²SCAN": {"form": "The guest is on a site of Si, 0.2 Å from its centre. An atom of Si (2.6 Å from the guest) lies off the sites, 2.13 Å from an atom of Si.", "guest's nearest atoms' distances, Å": {"Si": [2.59, 2.64, 2.96, 2.97, 2.97, 2.98, 3.0], "Ru": [2.61, 2.61, 2.61, 2.61, 2.64, 2.64, 2.71, 2.71]}, "guest's moment, μB": 1.66, "relaxation volume, Å³": 26.2, "atoms around the guest (x y z from it, Å)": "Si 0.00 1.32 2.23; Ru -1.51 1.34 -1.65; Ru 1.51 1.34 -1.65; Ru -1.54 -1.64 1.33; Ru 1.54 -1.64 1.33; Ru 1.92 1.36 1.19; Ru -1.92 1.36 1.19; Si 0.00 2.64 -0.05; Ru 1.48 -1.60 -1.61; Ru -1.48 -1.60 -1.61; Si 0.00 -0.71 2.87; Si -2.96 -0.20 -0.21; Si 2.96 -0.20 -0.21; Si 0.00 -0.11 -2.98; Si 0.00 -3.00 -0.15"}, "the highest saddle, in r²SCAN": {"on a hop in which": "the guest moves 1.66 Å", "guest's nearest atoms' distances, Å": {"Ru": [2.1, 2.12], "Si": [2.11, 2.32, 2.35, 2.62]}, "guest's Bader charge, e": 0.58, "guest's Bader volume, Å³": 8.9, "guest's moment, μB": 0.0, "relaxation volume, Å³": 25.0, "atoms around the guest (x y z from it, Å)": "Ru 0.69 -0.61 -1.89; Si -1.46 1.53 0.03; Ru 0.67 -0.59 1.92; Si -1.05 -2.07 0.03; Si 2.09 1.07 0.03; Si 1.88 -1.82 0.03; Ru -2.48 -0.34 -1.44; Ru -2.47 -0.34 1.50; Ru 0.39 2.52 -1.43; Ru 0.40 2.52 1.49; Si -0.96 1.01 -2.90; Si -0.96 1.01 2.96"}, "path": {"about": "Energies here are r²SCAN's with the quicker settings, over form A, which is the lowest with the final ones. These hops can be repeated without end, and each round advances the guest by 1.68 Å along [1 1 -1] on average.", "forms": {"A": {"energy, eV": 0.0, "form": "The guest is on a site of Si, 0.2 Å from its centre. An atom of Si (2.6 Å from the guest) lies off the sites, 2.13 Å from an atom of Si."}, "B": {"energy, eV": 0.48, "form": "The guest lies off the sites, 1.09 Å from the nearest. Empty or shared site: Ru (1.1 Å from the guest). An atom of Ru lies off the sites, 2.11 Å from the guest."}}, "hops": [{"from": "B", "to": "B", "in which": "the guest moves 1.11 Å and an atom of Ru moves 1.04 Å", "top, eV": 0.72}, {"from": "B", "to": "B", "in which": "the guest moves 1.66 Å", "top, eV": 0.79}]}, "notes_on_the_results": {"doubts": ["The search stopped with hops still untried that might give a lower path."]}, "run_times": ["r²SCAN relaxation of the perfect supercell, in our DFT code (108 atoms): 90 s on 16 vCPUs (Intel Xeon).", "r²SCAN single points at the full cutoff, on the fine mesh with a search for lower electronic states, and on the coarse mesh, in our DFT code, 5 runs (108 to 109 atoms): 28 to 42 s each on one H100.", "single points in PBEsol, RPBE, optB86b-vdW, in our DFT code, 2 runs (108 to 109 atoms): 11 to 34 s each on one H100.", "relaxations of a reference crystal or molecule in each functional, in our DFT code, 8 runs (1 to 8 atoms): 6 to 13 s each on 8 vCPUs (AMD EPYC).", "a search for forms and paths with the learned potential PET-OMat-S 1.0, which only proposes structures (109 atoms): 1,049 s on 8 vCPUs (AMD EPYC).", "a stretch of the search for the lowest path, which is many r²SCAN relaxations and elastic bands, in our DFT code (109 atoms): 1,397 s on one H100."]}